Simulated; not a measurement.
{"property": "how strain changes a point defect's energies", "host": "zinc-blende ZnS", "formula": "ZnS", "defect": "Ag on a site of Zn paired with Na on a site of Zn", "symbol": "Ag_Zn–Na_Zn", "method": "Plane-wave PAW DFT, in a supercell of 256 sites with one k-point away from Γ, Gaussian smearing of 0.01 eV and no symmetry, at 0 K and without vibrations, dispersion or spin–orbit coupling. Each charge starts from its own lowest site, structure and spin, which a search of many sites, rebonded shapes and random moves had found in r²SCAN and HSE06, without strain and with an older build. Other low shapes or spins were tried again here, and any that came lower was taken. HSE06 relaxed the atoms to 0.005 eV/Å without strain, and to 0.01 at each strain of the series. DD-r²SCAN and r²SCAN each moved the atoms again, without strain. Each method has its own lattice and elastic constants, and its cutoff's middle is 390 eV in HSE06, 450 eV in DD-r²SCAN and 450 eV in r²SCAN. DD-r²SCAN is a dielectric-dependent global hybrid on r²SCAN, whose 18.4% of exact exchange is the inverse of r²SCAN's optical permittivity. G₀W₀ gives only the slope of the host's gap, on r²SCAN's orbitals and lattice and among 6×6×6 k-points. Each relaxed cell was searched for lower electronic states, with an open shell's net spin held. A strained one starts from the unstrained structure and magnetic order, so another form may come lower under strain. Dipoles come from the stress less the perfect supercell's, averaged over the defect's own symmetry. Charged formation energies have Kumagai and Oba's correction, with r²SCAN's static permittivity and its slope in the strain. Their dipoles take the band edge's own slope, in place of the program's estimated offset.", "known_error": "Against measurements, and as a share of their mean size, HSE06 missed the volumes of 12 dopants in Si, Ge, GaAs and diamond by 20% on average, the pressure shifts of 16 levels in Si, Ge, GaAs and InP by 19%, and the traceless dipoles of 6 defects in Si and diamond by 26%, with every clear sign right. Most of those levels' shifts are largely the band's own. No other host was checked, and so no oxide or nitride.", "definitions": "Strain and stress are positive in tension. The conventional cell's a lies along x and its b in the plane of x and y, and tensors are listed as xx, yy, zz, yz, xz and xy. The elastic dipole is minus the formation energy's slope in the strain, with the atoms' chemical potentials fixed. The relaxation volume is that energy's slope in the pressure, where 1 Å³ is 6.24 meV/GPa. It's the crystal's change of volume at a fixed number of sites. An atom's listed neighbours are only its nearest, and may leave out bonds that are over about a tenth longer. A charged defect's values depend on where its electrons go, and have the Fermi level tied to the valence band's top unless they name the conduction band. Where a strain splits either edge, dipoles and slopes take its mean, while the series takes the highest valence state and the lowest conduction one. Under biaxial strain the crystal is a film on the named plane with a free face, and under uniaxial stress a bar along the named direction with free sides, both by linear elasticity. Slopes are for the printed orientation under each equivalent plane or direction. The series takes at each sign the one that lowers the energy most, as if the defect could turn. Each charge is oriented and turned by itself, so the difference of two charges' printed slopes needn't be a level's.", "notes": ["At the charge -2: In the search this pair lay above its separated parts at every Fermi level, so it isn't bound, and would last only while they can't move.", "By the search it can also take the charge +1, at which it wasn't strained."], "host_crystal": {"space_group": "F-43m", "a_b_c_Å": {"HSE06": [5.425, 5.425, 5.425], "DD-r²SCAN": [5.393, 5.393, 5.393], "r²SCAN": [5.39, 5.39, 5.39]}, "volume_per_atom_Å3": {"HSE06": 19.96, "DD-r²SCAN": 19.61, "r²SCAN": 19.58}, "bulk_modulus_GPa": {"HSE06": 75, "DD-r²SCAN": 80, "r²SCAN": 79}, "elastic_constants_in_HSE06_GPa": {"C11": 103, "C12": 61, "C44": 48}, "band_gap_eV": {"HSE06": 3.28, "DD-r²SCAN": 3.93, "r²SCAN": 2.71}, "gap_under_pressure_meV_per_GPa": {"HSE06": 63.2, "DD-r²SCAN": 61.6, "r²SCAN": 58.5, "G₀W₀": 63.8}, "dipole_to_add_per_unit_charge_for_the_conduction_band_in_HSE06_eV": [4.7, 4.7, 4.7, 0.0, 0.0, 0.0]}, "states": [{"charge": 0, "net_spin_μB": 0, "structure_in_HSE06": {"point_group_within_0.04_Å": "m", "in_words": "One Ag has 3 S at 2.39 to 2.46 Å and 1 Na at 2.90 Å, and lies 0.66 Å from a site of Zn, which in the perfect crystal has 4 neighbours at a mean 2.35 Å. One Na lies between the sites, with 3 S at 2.62 to 2.63 Å, 1 Ag at 2.90 Å, 2 Zn at 2.94 Å and 2 S at 3.07 Å. A site of Zn, which in the perfect crystal has 4 neighbours at a mean 2.35 Å, is empty, with 2 S at 1.92 to 2.02 Å and 2 S at 2.50 Å from its middle. The host's other largest moves are S by 0.96 Å, S by 0.88 Å and Zn by 0.51 Å.", "nearest_atoms_Å": ["Ag -1.71 0.06 -1.71", "Na 0.30 -0.45 0.30", "S 2.16 1.98 2.16", "S 0.68 2.12 0.68", "S -2.78 1.91 -2.78", "S 0.21 -1.11 -2.69", "S -2.69 -1.11 0.21", "S 2.84 -1.09 -0.02", "S -0.02 -1.09 2.84", "Zn 1.59 -2.49 -1.37", "Zn -1.37 -2.49 1.59", "Zn 4.39 0.03 4.39"]}, "Bader_charges_and_volumes_in_HSE06": "Ag +0.32 e and 23.4 Å³; Na +0.84 e and 8.5 Å³; the perfect host's S -0.98 e and 26.7 Å³; the perfect host's Zn +0.98 e and 13.2 Å³", "elastic_dipole_eV": {"HSE06": [8.5, 14.2, 8.5, -1.4, -4.3, -1.4], "DD-r²SCAN": [8.4, 14.1, 8.4, -1.4, -4.6, -1.4], "r²SCAN": [8.2, 13.9, 8.2, -1.3, -4.5, -1.3]}, "relaxation_volume_Å3": {"HSE06": 22.2, "DD-r²SCAN": 20.6, "r²SCAN": 20.6}, "slopes_of_the_formation_energy": {"meV_per_%_of_biaxial_strain": {"(0 0 1), (1 0 0)": {"HSE06": -127, "DD-r²SCAN": -124, "r²SCAN": -122}, "(0 1 0)": {"HSE06": -4, "DD-r²SCAN": 2, "r²SCAN": 2}}, "meV_per_%_of_strain_under_uniaxial_stress": {"[1 1 0], [0 1 1]": {"HSE06": -50, "DD-r²SCAN": -49, "r²SCAN": -50}, "[1 -1 0], [0 1 -1]": {"HSE06": -78, "DD-r²SCAN": -78, "r²SCAN": -76}, "[1 0 -1]": {"HSE06": -45, "DD-r²SCAN": -44, "r²SCAN": -43}, "[1 0 1]": {"HSE06": 41, "DD-r²SCAN": 46, "r²SCAN": 44}}}}, {"charge": -1, "net_spin_μB": 1, "structure_in_HSE06": {"point_group_within_0.04_Å": "m", "in_words": "One Ag has 4 S at 2.41 to 2.51 Å, and lies on a site of Zn, which in the perfect crystal has 4 neighbours at a mean 2.35 Å. One Na has 4 S at 2.57 to 2.61 Å, and lies on a site of Zn, which in the perfect crystal has 4 neighbours at a mean 2.35 Å. The host's other largest moves are S by 0.37 Å. The largest moments, in μB, are 0.37 on S, 0.24 on Ag and 0.19 on S.", "nearest_atoms_Å": ["Ag -1.33 0.02 -1.33", "Na 1.33 -0.02 1.33", "S -0.09 1.66 -0.09", "S -2.70 1.51 -2.70", "S 0.17 -1.45 -2.71", "S -2.71 -1.45 0.17", "S 2.91 -1.49 -0.07", "S -0.07 -1.49 2.91", "S 2.86 1.46 2.86"]}, "Bader_charges_and_volumes_in_HSE06": "Ag +0.47 e and 20.7 Å³; Na +0.83 e and 9.1 Å³", "elastic_dipole_eV": {"HSE06": [8.0, 10.1, 8.0, -0.8, -2.6, -0.8], "DD-r²SCAN": [8.4, 10.6, 8.4, -0.9, -2.6, -0.9], "r²SCAN": [8.2, 10.3, 8.2, -0.6, -2.6, -0.6]}, "relaxation_volume_Å3": {"HSE06": 18.6, "DD-r²SCAN": 18.2, "r²SCAN": 18.1}, "relaxation_volume_with_the_Fermi_level_at_the_conduction_band_Å3": {"HSE06": 8.5, "DD-r²SCAN": 8.4, "r²SCAN": 8.8}, "slopes_of_the_formation_energy": {"meV_per_%_of_biaxial_strain": {"(0 0 1), (1 0 0)": {"HSE06": -87, "DD-r²SCAN": -89, "r²SCAN": -87}, "(0 1 0)": {"HSE06": -41, "DD-r²SCAN": -41, "r²SCAN": -40}}, "meV_per_%_of_strain_under_uniaxial_stress": {"[1 1 0], [0 1 1]": {"HSE06": -37, "DD-r²SCAN": -37, "r²SCAN": -39}, "[1 -1 0], [0 1 -1]": {"HSE06": -52, "DD-r²SCAN": -54, "r²SCAN": -51}, "[1 0 -1]": {"HSE06": -46, "DD-r²SCAN": -47, "r²SCAN": -46}, "[1 0 1]": {"HSE06": 4, "DD-r²SCAN": 5, "r²SCAN": 4}}}}, {"charge": -2, "net_spin_μB": 0, "structure_in_HSE06": {"point_group_within_0.04_Å": "m", "in_words": "One Ag has 4 S at 2.47 to 2.54 Å, and lies on a site of Zn, which in the perfect crystal has 4 neighbours at a mean 2.35 Å. One Na has 4 S at 2.54 to 2.60 Å, and lies on a site of Zn, which in the perfect crystal has 4 neighbours at a mean 2.35 Å.", "nearest_atoms_Å": ["Ag 1.34 -0.01 -1.34", "Na -1.34 0.01 1.34", "S 0.02 -1.63 -0.02", "S 2.80 1.44 0.10", "S -0.10 1.44 -2.80", "S 2.81 -1.48 -2.81", "S -2.85 1.48 -0.14", "S 0.14 1.48 2.85", "S -2.83 -1.51 2.83"]}, "Bader_charges_and_volumes_in_HSE06": "Ag +0.37 e and 21.6 Å³; Na +0.82 e and 8.9 Å³", "elastic_dipole_eV": {"HSE06": [9.1, 10.2, 9.1, 0.1, 0.9, -0.1], "DD-r²SCAN": [9.4, 10.5, 9.4, 0.1, 1.0, -0.1], "r²SCAN": [9.1, 10.2, 9.1, 0.1, 1.0, -0.1]}, "relaxation_volume_Å3": {"HSE06": 20.3, "DD-r²SCAN": 19.5, "r²SCAN": 19.2}, "relaxation_volume_with_the_Fermi_level_at_the_conduction_band_Å3": {"HSE06": 0.0, "DD-r²SCAN": -0.2, "r²SCAN": 0.5}, "slopes_of_the_formation_energy": {"meV_per_%_of_biaxial_strain": {"(0 0 1), (1 0 0)": {"HSE06": -85, "DD-r²SCAN": -86, "r²SCAN": -84}, "(0 1 0)": {"HSE06": -63, "DD-r²SCAN": -62, "r²SCAN": -60}}, "meV_per_%_of_strain_under_uniaxial_stress": {"[1 1 0], [0 1 -1]": {"HSE06": -42, "DD-r²SCAN": -43, "r²SCAN": -42}, "[1 -1 0], [0 1 1]": {"HSE06": -44, "DD-r²SCAN": -45, "r²SCAN": -44}, "[1 0 -1]": {"HSE06": -23, "DD-r²SCAN": -22, "r²SCAN": -21}, "[1 0 1]": {"HSE06": -41, "DD-r²SCAN": -42, "r²SCAN": -41}}}}], "levels": [{"transition": "(0/-1)", "above_the_valence_band_eV": {"HSE06": 0.85, "DD-r²SCAN": 0.88, "r²SCAN": 0.03}, "growth_of_its_distance_from_the_valence_band_meV_per_GPa": {"HSE06": -22, "DD-r²SCAN": -15, "r²SCAN": -15}, "growth_of_its_distance_from_the_conduction_band_meV_per_GPa": {"HSE06": 86, "DD-r²SCAN": 76, "r²SCAN": 73}}, {"transition": "(-1/-2)", "above_the_valence_band_eV": {"HSE06": 1.28, "DD-r²SCAN": 1.5, "r²SCAN": 0.98}, "growth_of_its_distance_from_the_valence_band_meV_per_GPa": {"HSE06": 10, "DD-r²SCAN": 8, "r²SCAN": 7}, "growth_of_its_distance_from_the_conduction_band_meV_per_GPa": {"HSE06": 53, "DD-r²SCAN": 54, "r²SCAN": 52}}], "agreement_of_the_methods": "Each of the defect's volumes and slopes has 3 methods. Of the 24 that aren't close to zero, they agree on every sign, and their range is a median 4% of the largest size. They agree on the order of the charges' volumes.", "series_in_HSE06": {"hydrostatic_pressure": {"volume_change_%": [-1.5, 0.0, 1.5], "pressure_GPa": [1.16, 0.0, -1.09], "band_gap_eV": [3.355, 3.284, 3.213], "charge_0": {"change_in_formation_energy_meV": [152, 0, -160], "mean_distance_from_Ag_to_its_3_nearest_S_Å": [2.427, 2.436, 2.445], "mean_distance_from_Na_to_its_3_nearest_S_Å": [2.619, 2.63, 2.638]}, "charge_-1": {"change_in_formation_energy_meV": [131, 0, -131], "mean_distance_from_Ag_to_its_4_nearest_S_Å": [2.455, 2.468, 2.48], "mean_distance_from_Na_to_its_4_nearest_S_Å": [2.574, 2.591, 2.61]}, "charge_-2": {"change_in_formation_energy_meV": [141, 0, -143], "mean_distance_from_Ag_to_its_4_nearest_S_Å": [2.492, 2.506, 2.52], "mean_distance_from_Na_to_its_4_nearest_S_Å": [2.553, 2.571, 2.59]}, "(0/-1)_above_the_valence_band_eV": [0.828, 0.849, 0.878], "(-1/-2)_above_the_valence_band_eV": [1.288, 1.277, 1.266]}, "biaxial_strain_on_(0 0 1)_unless_another_is_named": {"strain_%": [-2.0, -1.0, 0.0, 1.0, 2.0], "stress_GPa": [-1.97, -0.95, 0.0, 0.9, 1.75], "volume_change_per_unit_strain": 0.82, "band_gap_eV": [3.3, 3.295, 3.284, 3.194, 3.108], "rise_of_the_valence_top_beyond_its_mean_slope_meV": [58, 27, 0, 50, 95], "what_spin–orbit_coupling_would_add_to_that_rise_meV": [-1, -1, 0, -14, -19], "charge_0": {"plane": ["(0 1 0)", "(0 1 0)", null, "(0 0 1)", "(0 0 1)"], "change_in_formation_energy_meV": [-20, -3, 0, -131, -270], "mean_distance_from_Ag_to_its_3_nearest_S_Å": [2.427, 2.431, 2.436, 2.441, 2.447], "mean_distance_from_Na_to_its_3_nearest_S_Å": [2.614, 2.623, 2.63, 2.634, 2.638]}, "charge_-1": {"plane": ["(0 1 0)", "(0 1 0)", null, "(0 0 1)", "(0 0 1)"], "change_in_formation_energy_meV": [3, 8, 0, -145, -298], "mean_distance_from_Ag_to_its_4_nearest_S_Å": [2.456, 2.462, 2.468, 2.475, 2.482], "mean_distance_from_Na_to_its_4_nearest_S_Å": [2.574, 2.582, 2.591, 2.601, 2.611]}, "charge_-2": {"plane": ["(0 1 0)", "(0 1 0)", null, "(0 0 1)", "(0 0 1)"], "change_in_formation_energy_meV": [-10, 3, 0, -189, -377], "mean_distance_from_Ag_to_its_4_nearest_S_Å": [2.495, 2.5, 2.506, 2.515, 2.523], "mean_distance_from_Na_to_its_4_nearest_S_Å": [2.556, 2.563, 2.571, 2.582, 2.593]}, "(0/-1)_above_the_valence_band_eV": [0.872, 0.86, 0.849, 0.835, 0.821], "(-1/-2)_above_the_valence_band_eV": [1.264, 1.272, 1.277, 1.233, 1.199]}, "uniaxial_stress_along_[1 1 0]_unless_another_is_named": {"strain_%": [-1.0, 0.0, 1.0], "stress_GPa": [-0.96, 0.0, 0.93], "volume_change_per_unit_strain": 0.42, "band_gap_eV": [3.26, 3.284, 3.237], "rise_of_the_valence_top_beyond_its_mean_slope_meV": [42, 0, 25], "what_spin–orbit_coupling_would_add_to_that_rise_meV": [-13, 0, -5], "charge_0": {"direction": ["[1 0 1]", null, "[1 -1 0]"], "change_in_formation_energy_meV": [-44, 0, -83], "mean_distance_from_Ag_to_its_3_nearest_S_Å": [2.434, 2.436, 2.44], "mean_distance_from_Na_to_its_3_nearest_S_Å": [2.624, 2.63, 2.631]}, "charge_-1": {"direction": ["[1 0 1]", null, "[1 -1 0]"], "change_in_formation_energy_meV": [-50, 0, -81], "mean_distance_from_Ag_to_its_4_nearest_S_Å": [2.466, 2.468, 2.472], "mean_distance_from_Na_to_its_4_nearest_S_Å": [2.588, 2.591, 2.598]}, "charge_-2": {"direction": ["[1 0 -1]", null, "[1 -1 0]"], "change_in_formation_energy_meV": [-64, 0, -98], "mean_distance_from_Ag_to_its_4_nearest_S_Å": [2.504, 2.506, 2.51], "mean_distance_from_Na_to_its_4_nearest_S_Å": [2.568, 2.571, 2.577]}, "(0/-1)_above_the_valence_band_eV": [0.843, 0.849, 0.851], "(-1/-2)_above_the_valence_band_eV": [1.263, 1.277, 1.26]}}, "run_times": ["HSE06 relaxation and search for lower states of the perfect supercell, in the DFT code (256 atoms): 50 s on one H200.", "HSE06 relaxation and search for lower states, in the DFT code, 3 runs (256 atoms): 62 to 93 s each on one H100.", "HSE06 relaxations and searches for lower states under strain of the perfect supercell, in the DFT code, 6 runs (256 atoms): 87 to 180 s each on one H200.", "HSE06 relaxations and searches for lower states under strain, in the DFT code, 3 runs (256 atoms): 427 to 499 s each on one H100.", "r²SCAN relaxation and search for lower states of the perfect supercell, in the DFT code (256 atoms): 191 s on 32 vCPUs (AMD EPYC).", "r²SCAN relaxation, in the DFT code, 2 runs (256 atoms): 597 to 1,032 s each on 16 vCPUs (AMD EPYC 9755).", "DD-r²SCAN relaxation and search for lower states of the perfect supercell, in the DFT code (256 atoms): 86 s on one H200.", "DD-r²SCAN relaxation and search for lower states, in the DFT code, 3 runs (256 atoms): 97 to 150 s each on one H100.", "r²SCAN relaxation and search for lower states, in the DFT code, 3 runs (256 atoms): 360 to 813 s each on 32 vCPUs (AMD EPYC 9755)."]}